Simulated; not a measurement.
{"property": "nucleation of a metal on a surface: a small cluster, flat against heaped", "metal": "Sb", "atoms": 2, "substrate": "monolayer 1T-PtSe₂", "series": ["Sb clusters on monolayer 1T-PtSe₂, by the number of atoms", "Clusters of 2 atoms on monolayer 1T-PtSe₂, by the metal", "Clusters of 2 Sb atoms, by the substrate"], "slab": "It's one free-standing layer. Its cell has 48 atoms.", "method": "Plane-wave PAW DFT in our DFT code, with a dipole correction, a 2×2 k-mesh and 0.03 eV of Gaussian smearing, from which the energies are extrapolated to none. r²SCAN+rVV10 (cutoff 570 eV) chose the structures. PBEsol (420 eV) and rev-vdW-DF2 (420 eV) relaxed those again wherever they give a value, with no wider search. Each of these has its own lattice constant. HSE06+D3(BJ) (420 eV) gives single points on r²SCAN+rVV10's structures. In our DFT code each final energy had a search for lower electronic states with collinear spins, which doesn't try every magnetic order. There is no spin–orbit, zero-point or thermal term, and no vibrations were calculated. The free atom is in each method's lowest state, which needn't be the real atom's.", "search": "The learned potentials PET-MAD-S v1.6.0 and PET-OMat-S v1.0.0 (with D3) and a third one relaxed 350 random, grown and altered starts, and any that split or came within 4.3 Å of its periodic image was dropped. r²SCAN+rVV10 at 450 eV on a 1×1 k-mesh shifted off Γ began to relax 15 of their low structures, and went on with 11, of which 8 had the full settings. A potential also chose some of the relaxations' steps, but every structure here ends on DFT's own forces (at most 0.06 eV/Å, or 0.08 in the other relaxed methods).", "definitions": "A cluster is heaped if an atom sits on top of others, or stands over 1.2 Å above one and clearly further from the slab, so an upright one counts. Any other is called flat, and can be tilted, puckered or even three-dimensional. Either may be a saddle. One under which a bond of the slab has parted counts apart, as reacted. Reactions, alloying and defects weren't searched for. But for their difference, the energies are of the lower of flat and heaped, and a positive binding is a gain.", "known_errors": "This method missed our own marks against measurements. In r²SCAN+rVV10, dimers' binding on metals had a median error of 47% (0.09 eV; always guessing the measured median gives 34%), too strong in 6 of 14, with the right sign in 10 of 11 changes over 0.1 eV. Lone atoms' binding, nearly all on metals, had a median error of 26% (0.53 eV; always guessing the measured median gives 15%), too strong in 21 of 26, with the right sign in 48 of 62 changes over 0.1 eV. Whether the flat cluster of six is the lower gave the observed wetting in 50 of 59 pairs, and wrongly said 'wets' in 9 and 'does not wet' in 0, while guessing that metals alone are wetted gets 50. No nitride, silica or passivated face was among these. A search of twice the effort from another seed, on 25 random pairs of this sort, ended over 0.1 eV lower for 8 of 129 structures and as much higher for 1 (by at most 1.2 eV, or 11% of that one's binding against free atoms). It found 6 forms that the first hadn't, and missed 3. With a denser mesh (and a metal one layer thicker) or a wider sheet, the binding per atom of 12 clusters of four against free atoms moved by at most 0.09 eV (2%). Heaped less flat moved by at most 0.11 eV (10% of its mean size), but for one case whose new search missed the lowest heap, by 2.0 eV.", "doubts": ["Some of these results are doubtful; see the notes after them."], "energies_eV": {"heaped less flat, for the whole cluster (positive if flat is lower)": {"r²SCAN+rVV10": 0.22, "PBEsol": 0.3, "rev-vdW-DF2": 0.23, "HSE06+D3(BJ)": 0.36}, "binding per atom, against lone adatoms": {"r²SCAN+rVV10": 1.05, "PBEsol": 1.14, "rev-vdW-DF2": 1.11, "HSE06+D3(BJ)": 1.09}, "binding of the last atom, against a lone adatom": {"r²SCAN+rVV10": 2.1, "PBEsol": 2.28, "rev-vdW-DF2": 2.22, "HSE06+D3(BJ)": 2.18}, "binding per atom, against free atoms": {"r²SCAN+rVV10": 1.68, "PBEsol": 2.05, "rev-vdW-DF2": 1.94, "HSE06+D3(BJ)": 1.87}}, "agreement_on_the_sign": {"heaped less flat, for the whole cluster (positive if flat is lower)": "all 4 methods agree", "binding per atom, against lone adatoms": "all 4 methods agree"}, "structures_in_r²SCAN+rVV10": {"surface_cell_ang": [[14.74, 0.0], [7.37, 12.76]], "flat": {"shape": "a line", "raised_atoms": 0, "distances_between_neighbours_ang": [2.61], "each_atom's_nearest_in_the_slab_ang": ["Se 2.69", "Se 2.96, Se 2.99"], "heights_over_the_clean_slab's_highest_atom_but_H_ang": [2.67, 2.35], "largest_move_of_a_slab_atom_but_H_ang": 0.11, "bader_charge_e": 0.34, "atoms'_Hirshfeld_moments_muB": [0.0, 0.0], "moment_of_the_cell_muB": 0.0, "highest_filled_and_lowest_empty_level_on_the_mesh_from_the_vacuum_eV": [-4.79, -4.42], "binding_within_the_cluster_lifted_off_and_frozen_eV": 2.71, "binding_of_that_frozen_cluster_to_the_slab_eV": 0.64, "distance_to_its_periodic_image_ang": 12.5, "atoms_from_its_middle_ang": ["Sb -0.02 1.29 0.16", "Sb 0.02 -1.29 -0.16"], "nearest_slab_atoms_ang": ["Se 0.05 1.53 -2.52", "Se -1.81 -1.73 -2.44", "Se 1.90 -1.74 -2.44"]}, "heaped": {"shape": "a line", "raised_atoms": 1, "distances_between_neighbours_ang": [2.49], "each_atom's_nearest_in_the_slab_ang": ["Se 4.58", "Se 3.59"], "heights_over_the_clean_slab's_highest_atom_but_H_ang": [4.55, 2.94], "largest_move_of_a_slab_atom_but_H_ang": 0.02, "bader_charge_e": 0.07, "atoms'_Hirshfeld_moments_muB": [0.0, 0.0], "moment_of_the_cell_muB": 0.0, "highest_filled_and_lowest_empty_level_on_the_mesh_from_the_vacuum_eV": [-5.65, -4.31], "binding_within_the_cluster_lifted_off_and_frozen_eV": 2.82, "binding_of_that_frozen_cluster_to_the_slab_eV": 0.31, "distance_to_its_periodic_image_ang": 13.1, "atoms_from_its_middle_ang": ["Sb -0.72 -0.62 0.81", "Sb 0.72 0.62 -0.81"], "nearest_slab_atoms_ang": ["Se 2.54 -0.36 -3.74", "Se -1.17 -0.35 -3.74", "Se 0.67 2.86 -3.74"]}}, "states_in_HSE06+D3(BJ)": {"flat": {"moment_of_the_cell_muB": 0.0, "highest_filled_and_lowest_empty_level_on_the_mesh_from_the_vacuum_eV": [-4.84, -4.21]}, "heaped": {"moment_of_the_cell_muB": 0.0, "highest_filled_and_lowest_empty_level_on_the_mesh_from_the_vacuum_eV": [-5.83, -4.11]}, "clean slab": {"band_edges_from_the_vacuum_on_a_3x3_mesh_through_Gamma_eV": [-6.08, -4.12]}, "D3's_part_of_heaped_less_flat_which_can_jump_with_coordination_eV": 0.39}, "lone_adatom": {"binding_against_the_free_atom_eV": {"r²SCAN+rVV10": 0.62, "PBEsol": 0.91, "rev-vdW-DF2": 0.83, "HSE06+D3(BJ)": 0.78}, "in_r²SCAN+rVV10": {"each_atom's_nearest_in_the_slab_ang": ["Se 2.93, Se 2.94, Se 2.96"], "heights_over_the_clean_slab's_highest_atom_but_H_ang": [2.13], "largest_move_of_a_slab_atom_but_H_ang": 0.08, "bader_charge_e": 0.33, "atoms'_Hirshfeld_moments_muB": [1.6], "moment_of_the_cell_muB": 3.0, "highest_filled_and_lowest_empty_level_on_the_mesh_from_the_vacuum_eV": [-5.09, -4.76]}}, "free_atom's_unpaired_electrons": {"r²SCAN+rVV10": 3.0, "PBEsol": 3.0, "rev-vdW-DF2": 3.0, "HSE06+D3(BJ)": 3.0, "r²SCAN+rVV10 in VASP": 3.0}, "clean_slab_in_r²SCAN+rVV10": {"band_edges_from_the_vacuum_on_a_3x3_mesh_through_Gamma_eV": [-5.95, -4.36]}, "notes_on_the_results": {"doubts": ["The lone adatom is only metastable. A separate search found one that stretches or opens a bond of the surface, and is more strongly bound by 0.61 eV in PBEsol (40% of its binding), 0.52 eV in rev-vdW-DF2 (39% of its binding) and 0.44 eV in r²SCAN+rVV10 (42% of its binding)."]}, "run_times": ["relaxations with a learned potential, and not DFT, 6 runs (49 to 50 atoms): 1 to 12 s each on one shared H100.", "search for a cluster's structures on the learned potential PET-MAD-S v1.6.0, 2 runs (49 to 50 atoms): 50 to 104 s each on 8 vCPUs (Intel Xeon).", "search for a cluster's structures on the learned potential PET-OMat-S v1.0.0, 2 runs (49 to 50 atoms): 59 to 126 s each on 8 vCPUs (AMD EPYC).", "r²SCAN+rVV10 points of a first look at a cluster, in our DFT code, 12 runs (49 to 50 atoms): 11 to 15 s each on one H100.", "r²SCAN+rVV10 points of a first look at a cluster (first steps chosen on PET-MAD-S v1.6.0, corrected to them), in our DFT code, 4 runs (49 to 50 atoms): 18 to 27 s each on one H100.", "r²SCAN+rVV10 points of a first look at a cluster (first steps chosen on PET-OMat-S v1.0.0, corrected to them), in our DFT code, 7 runs (49 to 50 atoms): 17 to 37 s each on one H100.", "r²SCAN+rVV10 points that relax a cluster (first steps chosen on PET-OMat-S v1.0.0, corrected to them), in our DFT code, 4 runs (49 to 50 atoms): 14 to 21 s each on one H100.", "r²SCAN+rVV10 points that relax a cluster (first steps chosen on PET-MAD-S v1.6.0, corrected to them), in our DFT code (50 atoms): 24 s on one H100.", "r²SCAN+rVV10 points that relax a cluster, in our DFT code, 7 runs (49 to 50 atoms): 9 to 23 s each on one H100.", "r²SCAN+rVV10 points that relax a cluster, with the search for lower states (first steps chosen on PET-MAD-S v1.6.0, corrected to them), in our DFT code, 3 runs (50 atoms): 40 to 44 s each on one H100.", "r²SCAN+rVV10 points that relax a cluster, with the search for lower states (first steps chosen on PET-OMat-S v1.0.0, corrected to them), in our DFT code, 5 runs (49 to 50 atoms): 42 to 90 s each on one H100.", "r²SCAN+rVV10 points that relax a cluster, with the search for lower states, in our DFT code, 2 runs (49 to 50 atoms): 36 to 40 s each on one H100.", "PBEsol points that relax a cluster, with the search for lower states (first steps chosen on PET-OMat-S v1.0.0, corrected to them), in our DFT code, 2 runs (49 to 50 atoms): 23 to 31 s each on one H100.", "rev-vdW-DF2 points that relax a cluster, with the search for lower states (first steps chosen on PET-OMat-S v1.0.0, corrected to them), in our DFT code, 2 runs (49 to 50 atoms): 21 to 38 s each on one H100.", "HSE06+D3(BJ) single point of a cluster on its slab, with the search for lower states, in our DFT code, 3 runs (49 to 50 atoms): 43 to 52 s each on one H100.", "r²SCAN+rVV10 single points of a cluster lifted off its slab, with the search for lower states, in our DFT code, 2 runs (2 atoms): 9 to 19 s each on one H100.", "PBEsol points that relax a cluster, with the search for lower states, in our DFT code (50 atoms): 26 s on one H100.", "rev-vdW-DF2 points that relax a cluster, with the search for lower states, in our DFT code (50 atoms): 21 s on one H100.", "r²SCAN+rVV10 scan of a sheet's lattice constant in our DFT code (3 atoms): 21 s on 8 vCPUs (AMD EPYC).", "r²SCAN+rVV10 relaxation of a clean slab in our DFT code (48 atoms): 205 s on 16 vCPUs (AMD EPYC).", "test of whether clusters break a slab's bonds, on the learned potential PET-MAD-S v1.6.0 (52 atoms): 101 s on 4 vCPUs (AMD EPYC).", "test of whether clusters break a slab's bonds, on the learned potential PET-OMat-S v1.0.0 (52 atoms): 101 s on 4 vCPUs (AMD EPYC).", "PBEsol scan of a sheet's lattice constant in our DFT code (3 atoms): 13 s on 8 vCPUs (AMD EPYC).", "PBEsol relaxation of a clean slab in our DFT code, 2 runs (48 atoms): 14 to 170 s each on 16 vCPUs (AMD EPYC, Intel Xeon).", "rev-vdW-DF2 scan of a sheet's lattice constant in our DFT code (3 atoms): 20 s on 8 vCPUs (AMD EPYC).", "rev-vdW-DF2 relaxation of a clean slab in our DFT code, 2 runs (48 atoms): 17 to 191 s each on 16 vCPUs (AMD EPYC, Intel Xeon).", "r²SCAN+rVV10 single point of a clean slab, with the search for lower states, in our DFT code (48 atoms): 186 s on 16 vCPUs (AMD EPYC).", "r²SCAN+rVV10 states of a free atom in our DFT code (1 atoms): 58 s on 8 vCPUs (AMD EPYC).", "r²SCAN+rVV10 single point of a clean slab, for its band edges, in our DFT code (48 atoms): 9 s on one H200.", "PBEsol single point of a clean slab, with the search for lower states, in our DFT code (48 atoms): 60 s on 16 vCPUs (AMD EPYC).", "PBEsol states of a free atom in our DFT code (1 atoms): 12 s on 8 vCPUs (AMD EPYC).", "rev-vdW-DF2 single point of a clean slab, with the search for lower states, in our DFT code (48 atoms): 66 s on 16 vCPUs (AMD EPYC).", "rev-vdW-DF2 states of a free atom in our DFT code (1 atoms): 35 s on 8 vCPUs (Intel Xeon).", "HSE06+D3(BJ) single point of a clean slab, with the search for lower states, in our DFT code (48 atoms): 43 s on one H200.", "HSE06+D3(BJ) states of a free atom in our DFT code (1 atoms): 36 s on 8 vCPUs (Intel Xeon).", "HSE06+D3(BJ) single point of a clean slab, for its band edges, in our DFT code (48 atoms): 16 s on one H200."]}